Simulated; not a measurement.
{"formula": "FrCuMgSe2", "space_group": "Cmme", "property": "band gap", "method": {"name": "HSE06, without phonons or spin–orbit coupling, but for the values that name the coupling", "program": "dft", "known_error": "In our tests on 80 compounds of Cu or Ag, HSE06 missed the measured gap by 0.35 eV on average, and was usually too narrow."}, "notes": ["The change that spin–orbit coupling makes to the gap is from HSE06 made self-consistent with it.", "Coordinates of k are in the reciprocal axes of the conventional cell.", "The remaining notes are on the crystal's structure and ground state.", "Nearly all the compounds of Fr from which the hull is built are copies of like elements' compounds, so a missing competing phase is likelier than usual."], "values": {"band_gap_eV": 3.26, "gap_type": "direct", "valence_top_at": "zone-boundary point k = (0, 1, 0)", "conduction_bottom_at": "zone-boundary point k = (0, 1, 0)", "least_direct_gap_eV": 3.26, "band_gap_with_spin_orbit_eV": 3.24, "least_direct_gap_with_spin_orbit_eV": 3.24}, "structure": {"cell": {"a": 6.433, "b": 14.713, "c": 6.098}, "sites": [["Fr", "4g", 0, 0.25, 0.2301], ["Cu", "4c", 0, 0, 0], ["Mg", "4b", 0.25, 0, 0.5], ["Se", "8m", 0, 0.1027, 0.723]], "relaxed_in": "r²SCAN+rVV10", "starting_structure": "a guess, made by putting other elements into another crystal's structure, with its cell estimated from like compounds, by learned potentials and a fit to DFT's volumes"}, "ground_state": {"method": "r²SCAN+rVV10", "program": "dft", "energy_above_hull_meV_per_atom": 1, "band_gap_eV": 2.32, "band_gap_with_spin_orbit_eV": 2.32, "magnetic_order": "none"}, "run_times": {"this_property": ["HSE06 single point with band energies, 2 runs (10 atoms): 11 s (3×3×3 k-mesh, bands at 1 k-point) and 15 s (36 k-points, bands at 2 k-points) on 32 vCPUs.", "HSE06+SOC single point with band energies (10 atoms, 3×3×3 k-mesh, bands at 1 k-point): 5.2 min on 32 vCPUs (AMD EPYC).", "Together these used 3.0 vCPU-hours."]}}